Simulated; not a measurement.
{"series": "Single impacts of Kr at 50 eV on Si(100), along the normal, aimed at point 1 of an evenly scattered sequence", "what_changes": "the surface's ending or coverage, and with it the atoms at the aim", "about": "These values are gathered from the members' own records, and the series may have further members that aren't given here. A pair of members is compared in the methods that have both. The methods disagree on it if two put it in opposite orders, each by more than any stated margin, and it's otherwise too close to tell if one is within that margin. Signs are counted likewise. A percentage is null where the mean size is within the margin. Agreement between methods doesn't show that they're right.", "quantities": [{"quantity": "the share of its energy that the projectile takes away, in %", "methods_and_checks": ["Each value is from one trajectory of a neutral atom into a slab at rest, by Born–Oppenheimer dynamics in VASP in the functional that is named. It hasn't been checked against measurements. The periodic cells are small, which can change what leaves and the damage. Such cells were tested against much larger ones with Ar, on a learned potential. Where either cell lost an atom off its top, both lost as many in about 70%. The counts of broken bonds differed by 28% of their mean. Bonds are judged by distance."], "members": [{"member": "Si(100)-(2×1), with one Cl on each dimer atom", "note": "In r²SCAN: The Kr is reflected, and keeps 2.04 eV (4.1% of its energy). Knocked out through the back: Si. The impact reaches the slab's back, so the slab wasn't relaxed. Its own record lists a doubt.", "r²SCAN": 4.1}, {"member": "bare Si(100), with buckled dimers (p(2×2))", "note": "In r²SCAN: The Kr is reflected, and keeps 1.39 eV (2.8% of its energy). Nothing else leaves within 726 fs. Once relaxed, atoms of the slab that have moved by over 1 Å: 15 Si (the deepest began 5.5 Å beneath the host's top), of which 1 took a like atom's place. The furthest move is 6.20 Å. Bonds between its remaining atoms that are broken: 18 Si–Si. New ones: 25 Si–Si (2.24 to 2.69 Å). Its own record lists a doubt.", "r²SCAN": 2.8}]}, {"quantity": "the projectile's greatest depth beneath the top layer of Si atoms, in Å", "methods_and_checks": ["Each value is from one trajectory of a neutral atom into a slab at rest, by Born–Oppenheimer dynamics in VASP in the functional that is named. It hasn't been checked against measurements. That layer's height is the one above which the slab at rest has about one such atom per 30 Å²."], "members": [{"member": "Si(100)-(2×1), with one Cl on each dimer atom", "note": "Its highest Si, which is bonded to 3 Si and 1 Cl, lies 0.0 Å above that layer, and its highest atom of any kind 1.9 Å. Its own record lists a doubt.", "r²SCAN": 5.6}, {"member": "bare Si(100), with buckled dimers (p(2×2))", "note": "Its highest Si, which is bonded to 3 Si, lies 0.0 Å above that layer, and its highest atom of any kind 0.0 Å. Its own record lists a doubt.", "r²SCAN": 4.64}]}, {"quantity": "the greatest kinetic energy of any of the slab's atoms, in eV", "methods_and_checks": ["Each value is from one trajectory of a neutral atom into a slab at rest, by Born–Oppenheimer dynamics in VASP in the functional that is named. It hasn't been checked against measurements."], "members": [{"member": "Si(100)-(2×1), with one Cl on each dimer atom", "note": "Its own record lists a doubt.", "r²SCAN": 25.8}, {"member": "bare Si(100), with buckled dimers (p(2×2))", "note": "Its own record lists a doubt.", "r²SCAN": 10.05}]}, {"quantity": "the potential energy at the step with the greatest force on the projectile, in eV", "methods_and_checks": ["Single points in VASP on structures from one r²SCAN trajectory for each member, counted from the slab at rest and the projectile far away. All the methods share those structures, and what an impact leaves is partly chance, so their agreement doesn't make a jump between members a trend. No such energy has been checked against a measurement."], "members": [{"member": "Si(100)-(2×1), with one Cl on each dimer atom", "note": "Its own record lists a doubt.", "r²SCAN": 17.97, "r²SCAN+rVV10": 17.73, "PBEsol": 16.86, "RPBE": 18.58}, {"member": "bare Si(100), with buckled dimers (p(2×2))", "note": "Its own record lists a doubt.", "r²SCAN": 12.73, "r²SCAN+rVV10": 12.52, "PBEsol": 11.69, "RPBE": 13.17}], "agreement": {"margin": 0.2, "all methods": {"on_each_member's_sign": {"agree": 2, "disagree": 0}, "on_each_pair's_order": {"agree": 1, "disagree": 0}}, "r²SCAN+rVV10 against r²SCAN": {"on_each_member's_sign": {"agree": 2, "disagree": 0}, "on_each_pair's_order": {"agree": 1, "disagree": 0}, "mean_difference": -0.225, "mean_absolute_difference_as_percent_of_the_mean_size": 1.5, "mean_absolute_difference_in_changes_between_members_as_percent_of_their_mean_size": 0.6}, "PBEsol against r²SCAN": {"on_each_member's_sign": {"agree": 2, "disagree": 0}, "on_each_pair's_order": {"agree": 1, "disagree": 0}, "mean_difference": -1.08, "mean_absolute_difference_as_percent_of_the_mean_size": 7.0, "mean_absolute_difference_in_changes_between_members_as_percent_of_their_mean_size": 1.3}, "RPBE against r²SCAN": {"on_each_member's_sign": {"agree": 2, "disagree": 0}, "on_each_pair's_order": {"agree": 1, "disagree": 0}, "mean_difference": 0.525, "mean_absolute_difference_as_percent_of_the_mean_size": 3.4, "mean_absolute_difference_in_changes_between_members_as_percent_of_their_mean_size": 3.2}}}]}